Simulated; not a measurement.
{"subject": "Segregation of O to the Σ11 (113)[1-10] symmetric tilt boundary of Ir (fcc)", "series": ["Guests at the Σ11 (113)[1-10] symmetric tilt boundary of Ir (fcc), in which the guest changes", "O at the grain boundaries of Ir (fcc), in which the boundary changes", "O at the Σ11 (113)[1-10] symmetric tilt boundary of fcc metals, in which the host changes"], "method": "Plane-wave PAW r²SCAN, at a cutoff of 570 eV, with no spin–orbit coupling, zero-point energy or entropy. The periodic cell has 154 sites and one guest for every 0.86 nm² of the boundary, 9.0 Å from its images. Its size is fixed, and its second boundary, whose atoms are held, is 12.9 Å away. The learned potential PET-MAD proposed forms at the boundary from 46 starts. r²SCAN relaxed 9 of those forms, mostly the likeliest to be lowest. The perfect crystal, in a cell of 108 sites, was searched likewise. The starts had the guest both on sites and in holes, and an atom that it replaces goes to the perfect crystal. A guest beside a vacancy wasn't tried, and a large one may lie lower there. Relaxations ran to 0.015 eV/Å, looser than the program's default, on 4 k-points with a Gaussian smearing of 0.25 eV. Each energy is a single point on 28 k-points, at a smearing of 0.15 eV, with a search for lower electronic states, extrapolated to no smearing. In those the program solves a few k-points and interpolates to the rest, which isn't its default, and the search's trials take a coarser mesh. The other cells' meshes are about as dense. The other methods are such single points on r²SCAN's lowest structures, scaled to their own volume of Ir: PBEsol (510 eV, lengths × 0.9959) and RPBE (510 eV, lengths × 1.011). Neighbours are an element's atoms up to 1.25 times as far as its nearest. A segregation energy is a form's energy less that of the guest's lowest form in the perfect crystal, so a negative one means that the boundary binds it. Whether the guest would dissolve or precipitate isn't tested.", "known_errors": "In our tests on 14 cases in metals, twice the area moved the lowest segregation energy by 0.04 eV on average (6% of the mean size, and at most 0.20 eV), and the change in the work of separation by 0.05 eV on average (5% of the mean size, and at most 0.39 eV). Harder searches on other potentials found a form over 0.05 eV lower, in the bulk or at the boundary, in none of 40 random cases, and on the faces in 1 of 40.", "lab_check": "This sort missed its lab check, of segregation energies in metals. Differences between guests' enthalpies in one metal were off by 0.43 eV, or 139% of their measured size. The median of three of our higher-energy boundaries stood for a polycrystal. Ours is the lowest site's energy at 0 K, while a measurement is made hot, and averages over many sites.", "clean_boundary": {"method": "r²SCAN", "crystal": "fcc", "sigma": 11, "disorientation_deg": 50.48, "energy_J_m2": 0.605, "excess_volume_A": 0.13, "work_of_separation_J_m2": 5.66, "roomiest_hole_radius_A": 2.08, "roomiest_hole_radius_in_the_bulk_A": 1.92, "repeat_in_coincidence_cells": 1, "found_by": "A search of 2,755 trials on interatomic potentials, ranked by the learned PET-MAD, varied the grains' slide, the boundary's number of atoms and its repeat, at the crystal's composition. r²SCAN relaxed the lowest candidates, and this is the lowest of those that ended soundly, or the simplest that ties with it."}, "in_the_perfect_crystal": [{"form": "in place of Ir", "r²SCAN": {"site_without_the_guest": {"neighbours": "12 Ir at a mean 2.72 Å", "Voronoi_volume_A3": 14.2}, "guest_off_that_site_A": 1.2, "guest_to_neighbours_A": {"Ir": [1.98, 1.98, 1.98]}, "guest_Voronoi_volume_A3": 13.6, "largest_move_of_the_host_A": 0.14, "guest_Bader_charge_e": -0.85}}, {"form": "interstitial", "r²SCAN": {"nearest_site_of_the_clean_cell_A": 1.66, "guest_to_neighbours_A": {"Ir": [1.94, 1.94, 1.94, 1.94]}, "guest_Voronoi_volume_A3": 10.7, "largest_move_of_the_host_A": 0.28, "guest_Bader_charge_e": -0.95, "above_the_lowest_eV": 0.3}}], "at_the_boundary": [{"form": "in place of Ir, 0.5 Å from the plane", "such_places_per_nm2": 16.32, "r²SCAN": {"site_without_the_guest": {"neighbours": "11 Ir at a mean 2.70 Å", "Voronoi_volume_A3": 14.6}, "guest_off_that_site_A": 1.05, "guest_to_neighbours_A": {"Ir": [1.92, 1.95]}, "guest_Voronoi_volume_A3": 14.7, "largest_move_of_the_host_A": 0.12, "guest_Bader_charge_e": -0.81, "segregation_energy_eV": -0.61}}, {"form": "in place of Ir, 0.9 Å from the plane (the roomiest site)", "such_places_per_nm2": 8.16, "r²SCAN": {"site_without_the_guest": {"neighbours": "12 Ir at a mean 2.75 Å", "Voronoi_volume_A3": 15.0}, "guest_off_that_site_A": 1.13, "guest_to_neighbours_A": {"Ir": [1.99, 2.01, 2.01]}, "guest_Voronoi_volume_A3": 14.5, "largest_move_of_the_host_A": 0.12, "guest_Bader_charge_e": -0.83, "segregation_energy_eV": -0.21}}, {"form": "interstitial, 1.4 Å from the plane", "such_places_per_nm2": 16.32, "r²SCAN": {"nearest_site_of_the_clean_cell_A": 1.6, "guest_to_neighbours_A": {"Ir": [1.96, 1.96, 1.97, 1.97]}, "guest_Voronoi_volume_A3": 11.2, "largest_move_of_the_host_A": 0.35, "guest_Bader_charge_e": -0.94, "segregation_energy_eV": -0.13}}, {"form": "interstitial, on the plane", "such_places_per_nm2": 8.16, "r²SCAN": {"nearest_site_of_the_clean_cell_A": 1.57, "guest_to_neighbours_A": {"Ir": [2.01, 2.08, 2.08, 2.08, 2.08]}, "guest_Voronoi_volume_A3": 10.6, "largest_move_of_the_host_A": 0.44, "guest_Bader_charge_e": -0.97, "segregation_energy_eV": -0.11}}, {"form": "interstitial, on the plane", "such_places_per_nm2": 8.16, "r²SCAN": {"nearest_site_of_the_clean_cell_A": 1.54, "guest_to_neighbours_A": {"Ir": [1.86, 1.86, 1.86]}, "guest_Voronoi_volume_A3": 11.8, "largest_move_of_the_host_A": 0.32, "guest_Bader_charge_e": -0.92, "segregation_energy_eV": -0.04}}, {"form": "in place of Ir, 2.9 Å from the plane (the tightest site)", "such_places_per_nm2": 16.32, "r²SCAN": {"site_without_the_guest": {"neighbours": "12 Ir at a mean 2.71 Å", "Voronoi_volume_A3": 14.1}, "guest_off_that_site_A": 1.21, "guest_to_neighbours_A": {"Ir": [1.97, 1.97, 2.0]}, "guest_Voronoi_volume_A3": 13.6, "largest_move_of_the_host_A": 0.22, "guest_Bader_charge_e": -0.86, "segregation_energy_eV": -0.01}}], "lowest_form": {"segregation_energy_eV": {"r²SCAN": -0.61, "PBEsol": -0.71, "RPBE": -0.64}, "agreement": "The methods agree on the sign. In r²SCAN, PBEsol and RPBE the boundary binds the guest. They span 0.10 eV, or 14% of the largest."}, "cohesion": {"method": "The cell is parted at the weakest cut that was found for the clean boundary (others may be as weak) by 13 Å of vacuum, with a dipole correction, and relaxed. The change in the work of separation is the guest's energy on the faces less that in its lowest form at the boundary (Rice and Wang's measure), so a positive one strengthens it and a negative one embrittles it. This is ideal brittle parting, with no plasticity, and it matters only as far as the guest gathers there. r²SCAN relaxed 4 of the potential's forms on the faces.", "lab_check": "This sort passed its lab check, of the sign of a guest's effect on cohesion in metals. Most of those measurements are loose, and the size of the change is unchecked.", "with_the_guest_in_its_lowest_form_on_or_just_under_either_face": {"form": "added, 1.4 Å beyond the outermost plane of a face", "r²SCAN": {"guest_to_neighbours_A": {"Ir": [1.9, 1.9]}, "largest_move_of_the_host_A": 0.16, "guest_Bader_charge_e": -0.79, "change_in_work_function_eV": 0.2, "segregation_energy_eV": -4.36}, "change_in_work_of_separation_eV_per_guest": {"r²SCAN": -3.75, "PBEsol": -3.99, "RPBE": -3.73}, "at_this_coverage": {"r²SCAN": {"J_m2": -0.7, "percent_of_the_clean_work": -12.4}}, "agreement": "The methods agree on the sign. In r²SCAN, PBEsol and RPBE it lowers the work of separation of the boundary. They span 0.26 eV, or 7% of the largest."}, "with_the_guest_left_where_that_cut_finds_it": {"form": "0.4 Å beyond the outermost plane of a face, with one Ir site left empty 1.9 Å away", "r²SCAN": {"site_without_the_guest": {"neighbours": "7 Ir at a mean 2.64 Å"}, "guest_off_that_site_A": 1.89, "guest_to_neighbours_A": {"Ir": [1.95, 1.95]}, "largest_move_of_the_host_A": 0.14, "guest_Bader_charge_e": -0.79, "change_in_work_function_eV": -0.08, "segregation_energy_eV": -2.94}, "change_in_work_of_separation_eV_per_guest": {"r²SCAN": -2.33, "PBEsol": -2.47, "RPBE": -2.36}, "at_this_coverage": {"r²SCAN": {"J_m2": -0.44, "percent_of_the_clean_work": -7.7}}, "agreement": "The methods agree on the sign. In r²SCAN, PBEsol and RPBE it lowers the work of this parting, which isn't the easiest. They span 0.14 eV, or 6% of the largest."}}, "structure": {"about": "The lowest form at the boundary, relaxed in r²SCAN, in Å, from the guest outwards. The boundary is normal to z.", "cell": [[9.516, -4.509, 0.0], [0.0, 9.017, 0.0], [0.0, 0.0, 25.764]], "atoms": "O 0.00 0.00 0.00; Ir 0.00 -0.78 1.75; Ir 0.00 1.91 0.39; Ir 1.38 1.42 -1.91; Ir -1.39 1.42 -1.91; Ir 2.70 -0.63 -0.82; Ir -2.71 -0.63 -0.82; Ir 1.38 -2.71 0.47; Ir -1.38 -2.71 0.47; Ir 2.71 -0.69 1.75; Ir 2.72 1.81 0.45; Ir -2.72 -0.69 1.75; Ir -2.72 1.81 0.45; Ir 1.35 1.37 2.81; Ir -1.37 1.37 2.81; Ir 1.33 -1.05 -3.05; Ir -1.34 -1.05 -3.05; Ir -0.01 -3.07 -1.84; Ir -1.38 3.89 -0.81; Ir -0.01 -3.16 2.80; Ir 0.00 1.00 -4.19; Ir 1.35 -1.09 4.02; Ir -1.36 -1.09 4.02; Ir 1.36 3.82 1.76; Ir -1.37 3.82 1.76; Ir 2.68 -3.08 -1.87; Ir -2.70 -3.08 -1.86; Ir 0.00 3.46 -3.07; Ir 4.08 1.40 -1.87; Ir -4.09 1.40 -1.87; Ir 4.08 -2.69 0.47; Ir 2.72 -3.13 2.82; Ir -2.73 -3.13 2.82; Ir 2.71 1.00 -4.22; Ir -2.73 1.00 -4.22; Ir 4.07 1.37 2.81; Ir -4.08 1.37 2.81; Ir 4.07 -1.05 -3.08; Ir -4.08 -1.05 -3.09; Ir -0.01 0.96 5.16; Ir 0.00 3.41 4.02; Ir 1.37 -5.13 -0.81; Ir -2.72 3.46 -3.09; Ir -0.01 -1.46 -5.38; Ir 1.35 -3.50 -4.22; Ir -1.36 -3.50 -4.22; Ir -4.10 3.88 -0.82; Ir 4.07 -1.09 4.03; Ir -4.08 -1.09 4.03; Ir -4.08 3.83 1.76; Ir 2.71 0.96 5.16; Ir -2.72 0.96 5.16; Ir -2.72 3.42 4.03; Ir 2.71 -1.46 -5.39; Ir -2.73 -1.46 -5.38; Ir 1.35 3.04 -5.39; Ir -1.37 3.04 -5.39; Ir 1.35 -3.55 5.17; Ir -1.36 -3.54 5.17; Ir -0.01 -1.49 6.34; Ir 4.08 -5.14 -0.82; Ir 1.35 0.58 -6.54; Ir -1.36 0.58 -6.54; Ir 4.08 -5.18 1.77; Ir 4.06 -3.52 -4.22; Ir 2.71 -5.56 -3.09; Ir 2.71 -1.49 6.34; Ir -2.73 -1.50 6.34; Ir 1.35 3.01 6.34; Ir -1.37 3.01 6.33; Ir 2.72 -5.60 4.03; Ir -4.09 3.05 -5.39; Ir 4.07 -3.54 5.17; Ir -4.09 6.33 0.47; Ir -0.01 -3.92 -6.54; Ir 1.35 0.56 7.49; Ir -1.36 0.56 7.49; Ir 4.08 0.58 -6.54; Ir -4.09 0.58 -6.54; Ir -4.07 5.50 -4.22; Ir 1.35 -1.88 -7.71; Ir -1.37 -1.88 -7.71; Ir 2.71 -3.92 -6.54; Ir -4.08 3.01 6.34; Ir -0.01 2.63 -7.71; Ir 0.00 -3.95 7.49; Ir 4.07 0.56 7.48; Ir -4.08 0.56 7.49; Ir -4.08 5.47 5.17; Ir 2.71 2.63 -7.71; Ir -2.73 2.63 -7.71; Ir -2.72 5.09 -6.54; Ir -0.01 0.17 -8.85; Ir 2.71 -3.95 7.49; Ir 4.06 -1.88 -7.70; Ir -4.08 -1.88 -7.70; Ir 1.36 -1.90 8.66; Ir -1.36 -1.90 8.66; Ir 4.07 -5.97 -5.39; Ir 0.00 2.61 8.66; Ir 2.71 0.17 -8.85; Ir -2.73 0.17 -8.85; Ir 2.71 2.61 8.66; Ir -2.72 5.07 7.49; Ir -2.72 2.61 8.66; Ir 4.07 -6.00 6.34; Ir 4.07 -1.90 8.66; Ir -4.08 -1.90 8.66; Ir -0.01 0.16 9.80; Ir 1.35 -4.34 -8.85; Ir -1.37 4.68 -8.85; Ir 2.71 0.16 9.80; Ir -2.72 0.16 9.80; Ir 0.00 -2.29 -10.06; Ir 1.36 2.22 -10.06; Ir -1.36 2.22 -10.06; Ir 4.07 -4.34 -8.85; Ir 2.72 -2.29 -10.06; Ir -2.72 -2.29 -10.06; Ir 1.35 -4.35 9.80; Ir -4.08 4.68 -8.85; Ir -1.36 4.67 9.80; Ir 4.08 2.22 -10.06; Ir -4.08 2.22 -10.06; Ir 1.35 -0.25 -11.11; Ir -1.37 -0.25 -11.11; Ir 0.00 -2.30 11.01; Ir 1.36 2.21 11.01; Ir -1.36 2.21 11.01; Ir 4.07 -4.35 9.80; Ir 2.71 -2.30 11.01; Ir -2.72 -2.30 11.01; Ir -4.08 4.67 9.80; Ir 4.07 -0.25 -11.11; Ir -4.08 -0.25 -11.11; Ir -0.01 4.26 -11.11; Ir 4.07 2.21 11.01; Ir -4.08 2.21 11.01; Ir 1.35 -0.25 12.07; Ir -1.37 -0.25 12.07; Ir -2.73 4.26 -11.11; Ir 2.71 -4.76 -11.11; Ir -0.01 1.78 -12.41; Ir 4.07 -0.25 12.07; Ir -4.08 -0.25 12.07; Ir 1.35 -2.73 -12.41; Ir -1.37 -2.73 -12.41; Ir -0.01 4.26 12.07; Ir 2.71 1.78 -12.41; Ir -2.73 1.78 -12.41; Ir -2.73 4.26 12.07; Ir 2.71 -4.76 12.07; Ir 4.07 -2.73 -12.41; Ir -4.08 6.29 -12.41"}, "run_times": ["relaxations with the learned potential PET-MAD, which propose the guest's sites, 3 runs (108 to 154 atoms): 132 to 342 s each on 16 vCPUs (AMD EPYC).", "r²SCAN relaxation, 3 runs (108 to 109 atoms): 135 to 281 s each on 8 vCPUs (AMD EPYC).", "r²SCAN single point, with a search for lower electronic states, in the DFT code (108 atoms): 302 s on 16 vCPUs (AMD EPYC).", "r²SCAN single point, with a search for lower electronic states, in the DFT code, 8 runs (108 to 155 atoms): 45 to 120 s each on one H200.", "r²SCAN single point, with a search for lower electronic states, in the DFT code, 4 runs (109 to 154 atoms): 46 to 134 s each on one H100.", "PBEsol stresses of the perfect crystal, for its lattice, in the DFT code (1 atoms): 5 s on 16 vCPUs (AMD EPYC).", "PBEsol single point, with a search for lower electronic states, in the DFT code, 7 runs (108 to 155 atoms): 22 to 47 s each on one H200.", "RPBE stresses of the perfect crystal, for its lattice, in the DFT code (1 atoms): 5 s on 16 vCPUs (AMD EPYC).", "RPBE single point, with a search for lower electronic states, in the DFT code, 4 runs (108 to 155 atoms): 25 to 47 s each on one H200.", "RPBE single point, with a search for lower electronic states, in the DFT code, 3 runs (108 to 154 atoms): 30 to 51 s each on one H100.", "r²SCAN relaxation, 6 runs (154 to 155 atoms): 14 to 31 s each on one H100.", "r²SCAN relaxation, 11 runs (154 to 155 atoms): 12 to 24 s each on one H200."]}